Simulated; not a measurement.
{"reaction": "CH3C(O)OH + cyclo[CH2SiH2CH2SiH2] → CH3SiH2CH2SiH2OC(CH3)O", "site": "cyclo[CH2SiH2CH2SiH2] stands for a carbosilane ring of two Si. The surface is a low-k SiOCH.", "what": "Exchange, which opens the ring. It breaks H–O and Si–C, and makes H–C and Si–O.", "about": "In area-selective deposition, unwanted growth often starts at a few sites or flaws of the surface that should stay bare. This is one first reaction at such a site, of a precursor, a fragment of one, an inhibitor, a co-reactant or a by-product. The second reactant is a small molecule that stands for one site of a surface, and its other groups only cap the bonds that would go on into the solid. It's free in the gas, so it lacks the solid's stiffness, crowding and neighbouring sites, and a cap that bends round and binds can set a value or a trend. Each molecule is taken as a monomer, though some dimerise, as many of Al's do. The entropies and rates are those of two free molecules, so they don't give a chance of sticking to a surface. The reaction was listed by rule, so the same pair may react faster in another way, and its molecules may never have been made. A complex may be held by a cap, and needn't be the lowest. Formulas show which atoms were joined at the start, and no multiple bonds.", "method": {"program": "PySCF 2.15.1, in Gaussian basis sets with density fitting. Elements beyond Kr have scalar-relativistic core potentials, and lighter ones no relativity.", "search": "The learned potential OrbMol-v2 searched each molecule's shapes, conformers and spins. It sought the path from random guesses with the bonds half made, and by drawing the free molecules together, and followed each saddle down on both sides. Isomers of one complex are taken to interconvert freely.", "structures": "The lowest few forms of each molecule and the lowest path's saddles were relaxed in ωB97X-D3(BJ), in def2-TZVP with def2-SVP on C and H. So were that path's intermediates, and the reactants' complex and the deepest one where the potential binds them by over 34 kJ/mol, in one whole spin. That functional also gave the harmonic vibrations (by finite differences), the dipoles, the Mayer bond orders and the Hirshfeld charges, whose free atoms are spherical, spin-restricted Hartree–Fock ones.", "energies": "Single points on those structures in def2-TZVPD, with no counterpoise correction. ωB97M-V is the main method, and each molecule has the spin that is lowest in it. Open shells are unrestricted, and so is a singlet saddle, pair's complex or molecule with a partly filled d shell, where ωB97X-D3(BJ) finds that lower. Those states were tested for stability only in that functional, from which the others start. The d⁰ molecules of Cr, Ru and Os were tested too, unless a doubt says otherwise, but are taken as open shells only where all four functionals prefer that by 8 kJ/mol or more, since exact exchange favours it. Other singlet molecules are restricted and untested. r²SCAN has no exact exchange, and usually puts barriers too low. Spin–orbit coupling is left out, but for the levels of free O, OH and halogen atoms, which are from separate first-order PBE0 runs in our DFT code.", "CCSD(T)": "On restricted Hartree–Fock orbitals with a frozen core, in def2-TZVPP, plus MP2's change on going to def2-QZVPP. It isn't extrapolated to a complete basis. Transition metals' outer s and p shells, and the d shells of Ga to Br and In to I, are correlated in these valence bases with no counterpoise correction, which overbinds their saddles and complexes (by up to 26 kJ/mol, or 39%, in a few tests in MP2).", "thermal_terms": "Ideal gases at 1 bar, of rigid rotors with unscaled harmonic vibrations, each in one conformer. The entropy of modes under about 100 cm⁻¹ is damped by Grimme's formula. All the methods share these terms.", "rates": "Transition-state theory from the free reactants over each saddle, with Eckart's tunnelling. That is in series with their meeting, as hard spheres 5 Å across, and with the products' parting, by detailed balance with such a meeting (or for a single product, with its falling apart at kT/h). They're forward rates, in the limit of high pressure, with any complex in a steady state. An error of 10 kJ/mol changes one eightfold at 300 °C. The shared entropies' error can be tenfold too, and isn't in the spread."}, "known_errors": ["Against measurements on small molecules, ωB97M-V missed three of our five marks. Its reaction enthalpies are off by 7 kJ/mol on average (8%) in 27 cases with no transition metal, which passed, and by 20 (24%) in 14 with one, which missed. Its 16 rates of abstraction are off threefold on average, which passed. Its 12 other rates are off twentyfold, and their changes between like cases by 106%, which missed. The worst are its only two of transition metals: Ti(NMe2)4 with NH3 is ten million times too slow, for no known reason, and Fe(CO)4 with H2, which changes spin, 20,000 times too fast. Its 20 activation energies are off by 7 kJ/mol (42%), which missed. In that order CCSD(T), which lacks that Ti case, is off by 6%, 16%, elevenfold, eightfold and 21%. Four more cases have no calculated rate. Nearly all the rates are of silanes and germanes, and none is of Mo, W, Ru, Rh or Ir, nor of an exchange between centres, a silylation, an addition to an oxo or a transfer of O.", "In 47 random cases with a rate, most of them small, a separate search from other random starts gave one over ten times higher in 1 (2%), by 300,000 times, and over ten times lower in 2.", "DFT refines only the potential's lowest saddle for a stage, unless that fails. ", "No site's model was checked against a measurement on a surface. So a small difference between two sites may be chance."], "molecules": {"CH3C(O)OH": {"spin": "singlet", "reacting_bonds": ["H–O 0.97 Å, order 0.95"], "dipole_D": 1.77, "symmetry_number": 1}, "cyclo[CH2SiH2CH2SiH2]": {"spin": "singlet", "reacting_bonds": ["Si–C 1.89 Å, order 1.03"], "charges_e": ["Si +0.34"], "dipole_D": 0.4, "symmetry_number": 2}, "CH3SiH2CH2SiH2OC(CH3)O": {"spin": "singlet", "reacting_bonds": ["H–C 1.10 Å, order 0.93", "Si–O 1.70 Å, order 0.94; summed over that group's 2 donor atoms, 1.03"], "charges_e": ["Si +0.40"], "dipole_D": 1.75, "symmetry_number": 1}}, "the_parted_bond_in_the_product": "H–O 4.74 Å, order 0.00", "reaction_enthalpy_at_298_K_kJ_mol": {"ωB97M-V": -175.3, "PW6B95-D3(BJ)": -168.5, "PBE0-D3(BJ)": -165.6, "r²SCAN-D4": -174.7, "CCSD(T)": -176.3, "range": "10.7 kJ/mol, 6% of their mean size", "signs": "agree"}, "of_which_zero_point_kJ_mol": 6.1, "reaction_entropy_at_298_K_J_mol_K": -149.1, "ωB97M-V_reaction_free_energy_at_1_bar_kJ_mol": {"100 °C": -118.9, "200 °C": -103.0, "300 °C": -87.2, "400 °C": -71.4}, "paths": [{"whole_spin": "singlet", "tries": 128, "path": "The lowest found. A lower one may exist.", "stages": [{"saddle_between": "the reactants' complex and the product, by descents on the potential, whose saddle is like this one", "imaginary_mode_cm-1": "1201i", "enthalpy_over_the_free_reactants_at_298_K_kJ_mol": {"ωB97M-V": 96.3, "PW6B95-D3(BJ)": 95.3, "PBE0-D3(BJ)": 87.0, "r²SCAN-D4": 78.8, "CCSD(T)": 103.8, "range": "25.0 kJ/mol, 27% of their mean size", "signs": "agree"}, "of_which_zero_point_kJ_mol": -2.8, "entropy_at_298_K_J_mol_K": -180.1, "parting": ["H–O 1.30 Å, order 0.39", "Si–C 2.06 Å, order 0.71"], "forming": ["H–C 1.36 Å, order 0.45", "Si–O 2.01 Å, order 0.55; summed over that group's 2 donor atoms, 0.58"], "charge_on_the_first_reactants_atoms_e": -0.02, "structure_Å": "C 0.00 0.00 0.00; H 0.45 -0.49 -0.87; H -1.10 -0.05 -0.10; H 0.29 1.06 0.06; C 0.37 -0.72 1.27; O 0.38 -0.07 2.36; O 0.64 -1.95 1.23; H 1.22 -2.11 2.39; C 0.95 0.21 5.01; H 0.64 0.21 6.06; H 0.85 1.20 4.55; Si 0.25 -1.21 4.01; H -1.12 -1.46 3.49; H 0.28 -2.28 5.09; C 2.08 -1.95 3.43; H 2.28 -2.96 3.82; H 2.76 -1.74 2.59; Si 2.61 -0.59 4.69; H 3.60 0.30 4.04; H 3.23 -1.23 5.88"}]}], "rates": {"°C": [100, 200, 300, 400], "log10_rate_constant_cm3_per_molecule_and_s": {"ωB97M-V": [-28.9, -26.1, -24.2, -22.8], "PW6B95-D3(BJ)": [-28.7, -26.0, -24.1, -22.7], "PBE0-D3(BJ)": [-27.6, -25.0, -23.3, -22.1], "r²SCAN-D4": [-26.4, -24.1, -22.6, -21.4], "CCSD(T)": [-29.9, -26.9, -24.9, -23.4], "range": [3.5, 2.8, 2.3, 2.0]}, "ωB97M-V_log10_chance_per_collision": [-19.4, -16.7, -14.8, -13.5], "ωB97M-V_limited_at_300_°C_by": "a saddle", "ωB97M-V_tunnelling_factor_at_the_highest_saddle": [2.9, 1.9, 1.5, 1.3]}, "run_times": ["search over shapes, conformers and spins, with the learned potential OrbMol-v2, 3 runs (8 to 20 atoms): 22 to 90 s each on 4 vCPUs (AMD EPYC).", "ωB97X-D3(BJ) relaxations and vibrations, and single points in four functionals, in PySCF, 2 runs (8 to 12 atoms): 142 to 348 s each on 4 vCPUs (AMD EPYC).", "ωB97X-D3(BJ) relaxations and vibrations, and single points in four functionals, in PySCF (20 atoms): 1,459 s on 8 vCPUs (AMD EPYC).", "search for a reaction's path, with the learned potential OrbMol-v2, 2 runs (20 atoms): 410 to 564 s each on 16 vCPUs (AMD EPYC).", "ωB97X-D3(BJ) saddle search and vibrations, and single points in four functionals, in PySCF (20 atoms): 2,034 s on 8 vCPUs (Intel Xeon).", "CCSD(T) in a triple-zeta basis, and MP2 in that and a quadruple-zeta one, in PySCF, 2 runs (20 atoms): 2,840 to 4,335 s each on 32 vCPUs (Intel Xeon).", "CCSD(T) in a triple-zeta basis, and MP2 in that and a quadruple-zeta one, in PySCF, 2 runs (8 to 12 atoms): 94 to 430 s each on 8 vCPUs (AMD EPYC, Intel Xeon)."]}